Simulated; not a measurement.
{"reaction": "Ir(C2H4)2Cp + Al(CH3)3 → Ir(C2H4)2(CH3) + Al(CH3)2Cp", "what": "Exchange of ligands in the gas: Cp on Ir changes places with CH3 on the Al of Al(CH3)3.", "abbreviations": {"Cp": "cyclopentadienyl, C5H5"}, "about": "One reaction of two uncharged molecules in the gas. The first is a precursor for atomic layer or chemical vapour deposition, a fragment of one or the product of its earlier exchanges, and the other a co-reactant, etchant, by-product or radical that it may meet. Such reactions run where doses overlap, and are only analogues of those on a surface. The reaction was listed by rule, so the same pair may react faster in another way, and its molecules may never have been made. Each is taken as a monomer, though some, such as BH3 and many of Al's, dimerise. Formulas show which atoms are joined, and no multiple bonds.", "method": {"program": "PySCF 2.15.1, in Gaussian basis sets with density fitting. Elements beyond Kr have scalar-relativistic core potentials, and lighter ones no relativity.", "search": "The learned potential OrbMol-v2 searched each molecule's shapes, conformers and spins. It sought the path from random guesses with the bonds half made, and by drawing the free molecules together, and followed each saddle down on both sides. Isomers of one complex are taken to interconvert freely.", "structures": "The lowest few forms of each molecule and the lowest path's saddles were relaxed in ωB97X-D3(BJ), in def2-TZVP with def2-SVP on C and H. So were that path's intermediates, and the reactants' complex and the deepest one where the potential binds them by over 34 kJ/mol, in one whole spin. That functional also gave the harmonic vibrations (by finite differences), the dipoles, the Mayer bond orders and the Hirshfeld charges, whose free atoms are spherical, spin-restricted Hartree–Fock ones.", "energies": "Single points on those structures in def2-TZVPD, with no counterpoise correction. ωB97M-V is the main method, and each molecule has the spin that is lowest in it. Open shells are unrestricted, and so is a singlet saddle, pair's complex or molecule with a partly filled d shell, where ωB97X-D3(BJ) finds that lower. Those states were tested for stability only in that functional, from which the others start. The d⁰ molecules of Cr, Ru and Os were tested too, unless a doubt says otherwise, but are taken as open shells only where all four functionals prefer that by 8 kJ/mol or more, since exact exchange favours it. Other singlet molecules are restricted and untested. r²SCAN has no exact exchange, and usually puts barriers too low. Spin–orbit coupling is left out, but for the levels of free O, OH and halogen atoms, which are from separate first-order PBE0 runs in our DFT code.", "thermal_terms": "Ideal gases at 1 bar, of rigid rotors with unscaled harmonic vibrations, each in one conformer. The entropy of modes under about 100 cm⁻¹ is damped by Grimme's formula. All the methods share these terms."}, "known_errors": ["Against measurements on small molecules, ωB97M-V missed three of our five marks. Its reaction enthalpies are off by 7 kJ/mol on average (8%) in 27 cases with no transition metal, which passed, and by 20 (24%) in 14 with one, which missed. Its 16 rates of abstraction are off threefold on average, which passed. Its 12 other rates are off twentyfold, and their changes between like cases by 106%, which missed. The worst are its only two of transition metals: Ti(NMe2)4 with NH3 is ten million times too slow, for no known reason, and Fe(CO)4 with H2, which changes spin, 20,000 times too fast. Its 20 activation energies are off by 7 kJ/mol (42%), which missed. In that order CCSD(T), which lacks that Ti case, is off by 6%, 16%, elevenfold, eightfold and 21%. Four more cases have no calculated rate. Nearly all the rates are of silanes and germanes, and none is of Mo, W, Ru, Rh or Ir, nor of an exchange between centres, a silylation, an addition to an oxo or a transfer of O.", "In 47 random cases with a rate, most of them small, a separate search from other random starts gave one over ten times higher in 1 (2%), by 300,000 times, and over ten times lower in 2.", "DFT refines only the potential's lowest saddle for a stage, unless that fails. "], "molecules": {"Ir(C2H4)2Cp": {"spin": "singlet", "reacting_bonds": ["Ir–C 2.19 Å, order 0.46; summed over that group's 5 donor atoms, 1.98"], "charges_e": ["Ir +0.20"], "dipole_D": 1.51, "symmetry_number": 1}, "Al(CH3)3": {"spin": "singlet", "reacting_bonds": ["Al–C 1.96 Å, order 1.05"], "dipole_D": 0.01, "symmetry_number": 6}, "Ir(C2H4)2(CH3)": {"spin": "singlet", "reacting_bonds": ["Ir–C 1.99 Å, order 1.10"], "charges_e": ["Ir +0.24"], "dipole_D": 0.64, "symmetry_number": 1}, "Al(CH3)2Cp": {"spin": "singlet", "reacting_bonds": ["Al–C 2.26 Å, order 0.42; summed over that group's 5 donor atoms, 1.88"], "charges_e": ["Al +0.50"], "dipole_D": 0.93, "symmetry_number": 1}}, "reaction_enthalpy_at_298_K_kJ_mol": {"ωB97M-V": 155.6, "PW6B95-D3(BJ)": 140.2, "PBE0-D3(BJ)": 144.4, "r²SCAN-D4": 130.9, "range": "24.7 kJ/mol, 17% of their mean size", "signs": "agree"}, "of_which_zero_point_kJ_mol": -2.4, "reaction_entropy_at_298_K_J_mol_K": 14.7, "ωB97M-V_reaction_free_energy_at_1_bar_kJ_mol": {"100 °C": 149.9, "200 °C": 147.9, "300 °C": 145.9, "400 °C": 143.8}, "paths": [{"whole_spin": "singlet", "tries": 200, "path": "The lowest found, which DFT didn't confirm whole, so it has no rate. A lower one may exist.", "stages": [{"no_saddle_in_DFT": "The potential has one between the reactants' complex and an intermediate with both the old and the new bonds. DFT converged one from it, but its descents didn't reach those minima.", "electronic_energy_of_the_potentials_saddle_over_the_free_reactants_kJ_mol": {"ωB97M-V": 140.6, "PW6B95-D3(BJ)": 125.9, "PBE0-D3(BJ)": 130.0, "r²SCAN-D4": 120.0, "range": "20.6 kJ/mol, 16% of their mean size", "signs": "agree"}}, {"no_barrier": "On the potential the free products can fall together into an intermediate with both the old and the new bonds with no barrier. ωB97X-D3(BJ) single points at 22 places on that approach, from +39 to -140 kJ/mol over those molecules in their lowest spins, show none over 4 kJ/mol, though one between two of them wouldn't show, and that functional and basis tend to bind more than ωB97M-V does."}], "lowest_complexes_found": [{"what": "the reactants' complex", "enthalpy_over_the_free_reactants_at_298_K_kJ_mol": {"ωB97M-V": -55.3, "PW6B95-D3(BJ)": -59.5, "PBE0-D3(BJ)": -50.0, "r²SCAN-D4": -46.2, "range": "13.3 kJ/mol, 25% of their mean size", "signs": "agree"}, "entropy_at_298_K_J_mol_K": -204.4, "parting": ["Ir–C 2.21 Å, order 0.46; summed over that group's 5 donor atoms, 2.09", "Al–C 1.99 Å, order 1.04"], "forming": ["Ir–C 3.78 Å, order 0.00", "Al–C 3.02 Å, order 0.03"], "other_bonds_between_the_two": ["Ir–Al 2.82 Å, order 0.27"], "charge_on_the_first_reactants_atoms_e": 0.37}, {"what": "the products' complex", "enthalpy_over_the_free_reactants_at_298_K_kJ_mol": {"ωB97M-V": 29.6, "PW6B95-D3(BJ)": 18.0, "PBE0-D3(BJ)": 18.4, "r²SCAN-D4": 4.2, "range": "25.4 kJ/mol, 145% of their mean size", "signs": "agree"}, "entropy_at_298_K_J_mol_K": -199.2, "parting": ["Ir–C 2.22 Å, order 0.58; summed over that group's 5 donor atoms, 0.87", "Al–C 2.80 Å, order 0.13"], "forming": ["Ir–C 2.08 Å, order 0.95", "Al–C 2.29 Å, order 0.42; summed over that group's 5 donor atoms, 0.53"], "other_bonds_between_the_two": ["Ir–Al 2.44 Å, order 0.60", "C–Al 2.77 Å, order 0.17"], "charge_on_the_first_reactants_atoms_e": 0.15}]}], "run_times": ["search over shapes, conformers and spins, with the learned potential OrbMol-v2, 4 runs (13 to 23 atoms): 26 to 173 s each on 4 vCPUs (AMD EPYC, Intel Xeon).", "ωB97X-D3(BJ) relaxations and vibrations, and single points in four functionals, in PySCF, 3 runs (17 to 23 atoms): 476 to 2,157 s each on 8 vCPUs (AMD EPYC).", "ωB97X-D3(BJ) relaxations and vibrations, and single points in four functionals, in PySCF (13 atoms): 320 s on 4 vCPUs (AMD EPYC).", "search for a reaction's path, with the learned potential OrbMol-v2, 2 runs (36 atoms): 2,489 to 2,845 s each on 16 vCPUs (AMD EPYC).", "ωB97X-D3(BJ) saddle search and vibrations, and single points in four functionals, in PySCF (36 atoms): 43,248 s on 16 vCPUs (AMD EPYC).", "ωB97X-D3(BJ) single points along a path, in PySCF (36 atoms): 1,867 s on 16 vCPUs (AMD EPYC).", "ωB97X-D3(BJ) relaxation of a complex, its vibrations, and single points in four functionals, in PySCF, 2 runs (36 atoms): 7,262 to 9,702 s each on 16 vCPUs (Intel Xeon)."]}